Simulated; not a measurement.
{"formula": "La2AuAl6Si4", "space_group": "R-3m", "property": "plasma frequency and Fermi velocity", "method": {"name": "r²SCAN", "program": "The DFT code and BoltzTraP2 26.3.1", "known_error": "In our tests on 28 metals, its plasma frequencies missed the measured ones by 13% in the median and were mostly too high, most of all in the magnets Fe and FeSn, at 1.7 and 2.6 times the measured."}, "notes": ["BoltzTraP2 interpolated the bands from 612 irreducible k-points. The sums over the Fermi surface are at 300 K, without spin–orbit coupling. The plasma frequency is Drude's, unscreened. All electrons are taken to have one mean free path λ, which isn't calculated. Correlations that make electrons heavier are left out."], "structure": {"cell": {"a": 4.222, "c": 52.949}, "sites": [["La", "6c", 0, 0, 0.4333], ["Au", "3a", 0, 0, 0], ["Al", "6c", 0, 0, 0.0492], ["Al", "6c", 0, 0, 0.1844], ["Al", "6c", 0, 0, 0.3181], ["Si", "6c", 0, 0, 0.1367], ["Si", "6c", 0, 0, 0.2695]], "relaxed_in": "r²SCAN", "starting_structure": "a guess, made by putting other elements into another crystal's structure, and relaxing or resizing it with learned potentials"}, "values": {"plasma_frequency_eV": 3.76, "rms_fermi_velocity_1e5_m_per_s": 6.62, "resistivity_times_mean_free_path_1e-16_ohm_m2": 23.8, "lowest_plasma_frequency_eV": 1.6, "highest_plasma_frequency_eV": 4.47, "resistivity_times_mean_free_path_along_best_axis_1e-16_ohm_m2": 17.1, "resistivity_times_mean_free_path_along_worst_axis_1e-16_ohm_m2": 115}, "ground_state": {"method": "r²SCAN", "program": "dft", "energy_above_hull_meV_per_atom": 0, "magnetic_order": "none"}, "notes_on_the_results": {"notes": ["The plasma frequency is 4.47 eV in the ab plane and 1.60 along c, with a root mean square of 3.76. On their own k-mesh, these sums have 0.26 states per eV and atom at the Fermi level.", "The resistivity times λ is 17.1 × 10⁻¹⁶ Ω m² in the ab plane and 115 along c, with a harmonic mean of 23.8."]}, "run_times": {"this_property": ["r²SCAN single point with band energies (13 atoms, 196 k-points, bands at 33 k-points): 19 s on 4 vCPUs (AMD EPYC).", "r²SCAN single point with band energies, 6 runs (13 atoms, 196 k-points): from 14 s (bands at 111 k-points) to 25 s (bands at 612 k-points) on 16 vCPUs (AMD EPYC), summing to 2.0 min.", "BoltzTraP2, band interpolation and Boltzmann transport, 4 runs (13 atoms, 6 bands): from 3 s (33 irreducible k-points) to 5 s (612 irreducible k-points) on 4 vCPUs (AMD EPYC), summing to 15 s.", "Together these used 34 vCPU-minutes."]}}